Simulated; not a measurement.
{"material": "Fm-3m NbC(100) on Pnma SrCaSi(100)", "family": "metals on semiconductors and insulators", "design": {"substrate": "SrCaSi", "film": "NbC", "fit": 1}, "method": "One abrupt interface between two stoichiometric slabs in vacuum, at 0 K, with the film strained to the substrate. Indices are on the axes of each space group's standard setting. Each crystal was relaxed beforehand in r²SCAN+rVV10 in VASP. The learned potential PET-MAD ranked its faces and endings, and with D3 chose the arrangement, and but for magnetic metals and some other magnets set the film's thinning and inner displacements and each slab's far face, which DFT holds as they are. r²SCAN+rVV10 in our DFT code (PAW, 480 eV, dipole correction) relaxed up to 6 Å on each side of the interface, and the same atoms of each slab alone, for up to three pairs of endings. The values are those of the pair with the highest work of separation less the cost of its two cuts, which is the potential's less what the bare slabs gain in DFT. Band edges are those of the unstrained bulk crystals in HSE06, plus any spin–orbit shift from r²SCAN in VASP, lined up by the atoms' potentials in each slab's middle, and followed to the interface along any field there.", "check_against_measurements": {"summary": "The barriers were compared with published measurements on 249 pairs, whatever face was measured and with a pair's two barriers related by its measured gap, and were 0.45 eV off for electrons and 0.53 for holes (root mean square), with the largest misses on wide gaps. Their differences between two substrates under one metal beat predicting none, though for electrons only narrowly without the gaps of over 5 eV, but those between two metals on one substrate didn't: they were 0.44 eV off against 0.38, though 70% of those measured at 0.2 eV or more had the right sign. The works were compared with those of 62 pairs, mostly from liquid drops on ceramics or glass and then raised by 28% (the median by which the solid metals' calculated surface energies exceed their liquids' measured surface tensions), and were 0.76 J/m² too high on average, most of all on nitrides, SiC and diamond, and their differences were worse than predicting none (1.04 against 0.54 J/m²). The dipole is unchecked. Where two metals' barriers were calculated to differ by 0.65 eV or more, the measured difference was typically a third of that, so a ranking of metals is the calculation's, and may not hold in real contacts. The 25 electron barriers that were calculated at 0.6 eV or less, with 1.5 eV or more for holes, were 0.5 eV too low on average. About a fifth of the library was added after this comparison: most of its magnets, ordered alloys and semimetals, every crystal of over 24 atoms, and those with Pr, Nd or a noble gas. Eleven electron barriers with those metals, seven of them Cr's, were then 0.77 eV off, or 0.43 without Cr on BN, which was 2.2 eV too low. Three more were stopped unfinished.", "properties": {"electron barrier": {"bar": "missed, with an error in a change of substrate of 0.63 eV, against a bar of 0.40 and 1.31 for predicting no change", "least_change_taken_as_resolved": "0.65 eV"}, "hole barrier": {"bar": "missed, with an error in a change of substrate of 0.80 eV, against a bar of 0.40 and 1.71 for predicting no change", "least_change_taken_as_resolved": "0.8 eV"}}, "failed": {"a barrier's change between two metals on one substrate": "an error of 0.44 eV, against a bar of 0.40 and 0.38 for predicting no change", "work of separation": "an error in a change of 1.04 J/m², against a bar of 0.45 and 0.54 for predicting no change"}}, "warnings": ["Nothing tests how far the two crystals would react in time, or whether this interface could be grown. Other faces, endings or oxygen contents can give very different values."], "caution": "Some of these results are doubtful; see the notes after them.", "substrate": {"formula": "SrCaSi", "space_group": "Pnma", "lattice_lengths_A": [8.066, 4.911, 9.105], "face": "(100)", "cells_in_the_ending": 1, "outer_planes_before_relaxing": "Sr, Ca at 1.0 Å, Si₂ at 1.8 Å, Ca at 2.7 Å", "on_the_relaxed_bare_face": "each element's outermost atom lies at a depth of 0.0 Å for Sr, 0.6 Å for Ca and 1.3 Å for Si", "hse06_gap_eV": 0.84, "r2scan_rvv10_gap_without_spin_orbit_coupling_eV": 0.67, "spin_orbit_coupling_included": true, "bare_ionisation_energy_eV": 2.45, "bare_electron_affinity_eV": 1.61}, "film": {"formula": "NbC", "space_group": "Fm-3m", "lattice_lengths_A": [4.475, 4.475, 4.475], "face": "(100)", "cells_in_the_ending": 1, "outer_planes_before_relaxing": "NbC, NbC at 2.2 Å", "on_the_relaxed_bare_face": "each element's outermost atom lies at a depth of 0.0 Å for C and 0.2 Å for Nb", "note": "The lattice lengths are the unstrained crystal's, and the bare levels the strained film's.", "bare_work_function_eV": 3.74}, "fit": "9 cells of NbC(100) on 2 of SrCaSi(100), with [01-1] along [001], in 89.4 Å² and 180 atoms; the film is strained by +3.5% and −4.1% in the plane and +0.3% along its normal", "values": {"electron_barrier_eV": 0.69, "hole_barrier_eV": 0.15, "work_of_separation_J_per_m2": 0.87, "shortest_distance_across_A": 2.7, "interface_dipole_eV": 1.44}, "standard_errors": {"electron_barrier_eV": 0.2, "hole_barrier_eV": 0.2, "interface_dipole_eV": 0.2}, "definitions": {"electron_barrier_eV": "The substrate's conduction edge less the Fermi level.", "hole_barrier_eV": "The Fermi level less the substrate's valence edge.", "work_of_separation_J_per_m2": "The energy to part the interface into two relaxed slabs, with the film still strained.", "shortest_distance_across_A": "The shortest distance between an atom of the substrate and one of the film.", "interface_dipole_eV": "How far joining raises the film's levels against the substrate's, from where a common vacuum level puts them.", "standard_errors": "Rough allowances for tied endings, a field in a slab, charge in r²SCAN's bands or a semimetal's gap on the k-mesh. They aren't statistical, and leave out the method's own error."}, "search": ["the learned potential PET-MAD, with D3's dispersion, relaxed 32 placings, and has a work of separation of 0.97 J/m² for this one", "SrCaSi ends, before relaxing and in one cell of its face, in Sr, Ca at 1.0 Å, Si₂ at 1.8 Å, Ca at 2.7 Å", "NbC ends, before relaxing and in one cell of its face, in NbC, NbC at 2.2 Å"], "other_endings": [], "bonding": "shortest distance across 2.70 Å (C–Ca, the film's atom first); contacts within 1.17 times their covalent radii and 0.7 Å of both atoms' shortest: C–Ca 2.2 per nm² at 2.70–2.71 Å, C–Sr 2.2 per nm² at 2.74–2.75 Å, Nb–Sr 2.2 per nm² at 3.12–3.13 Å", "structure": {"cell_A": [[0.0, 9.105, 0.0], [-9.822, 0.0, 0.0], [0.0, 0.0, 50.4]], "symbols": "Sr Ca Si Si Ca Sr Sr Ca Si Si Ca Sr Sr Ca Si Si Ca Sr Sr Ca Si Si Ca Sr Sr Ca Si Si Ca Sr Sr Ca Si Si Ca Sr Sr Ca Si Si Ca Sr Sr Ca Si Si Ca Sr Sr Ca Si Si Ca Sr Sr Ca Si Si Ca Sr Sr Ca Si Si Ca Sr Sr Ca Si Si Ca Sr Nb C Nb C Nb C Nb C Nb C Nb C Nb C Nb C Nb C Nb C Nb C Nb C Nb C Nb C Nb C Nb C Nb C Nb C Nb C Nb C Nb C Nb C Nb C Nb C Nb C Nb C Nb C Nb C Nb C Nb C Nb C Nb C Nb C Nb C Nb C Nb C Nb C Nb C Nb C Nb C Nb C Nb C Nb C Nb C Nb C Nb C Nb C Nb C Nb C Nb C Nb C Nb C Nb C Nb C", "substrate_atoms": 72, "positions_from_the_learned_potential_A": [[-3.68, 7.4, 6.66], [-3.69, 3.65, 7.29], [-1.23, 5.57, 7.9], [-3.69, 0.95, 8.48], [-1.23, 8.55, 9.06], [-1.23, 2.92, 10.01], [-3.68, 6.2, 10.39], [-3.68, 0.66, 11.47], [-1.23, 8.14, 12.1], [-3.68, 3.59, 12.37], [-1.23, 5.23, 13.06], [-1.23, 1.63, 14.08], [-3.68, 7.47, 14.43], [-3.68, 3.88, 15.45], [-1.23, 5.52, 16.14], [-3.68, 0.97, 16.41], [-1.23, 8.43, 17.1], [-1.23, 2.92, 18.11], [-3.68, 6.19, 18.46], [-3.68, 0.67, 19.48], [-1.23, 8.14, 20.17], [-3.68, 3.59, 20.44], [-1.23, 5.23, 21.13], [-1.23, 1.63, 22.15], [-3.68, 7.47, 22.49], [-3.68, 3.88, 23.51], [-1.23, 5.52, 24.2], [-3.68, 0.97, 24.47], [-1.2, 8.43, 25.13], [-1.19, 2.98, 26.26], [-3.69, 6.16, 26.57], [-3.69, 0.51, 27.48], [-1.25, 8.1, 28.06], [-3.69, 3.57, 28.52], [-1.53, 5.58, 29.69], [-1.37, 1.77, 29.86], [-8.59, 7.4, 6.66], [-8.6, 3.65, 7.29], [-6.14, 5.57, 7.9], [-8.6, 0.95, 8.48], [-6.14, 8.55, 9.06], [-6.14, 2.92, 10.01], [-8.59, 6.2, 10.39], [-8.59, 0.66, 11.47], [-6.14, 8.14, 12.1], [-8.59, 3.59, 12.37], [-6.14, 5.23, 13.06], [-6.14, 1.63, 14.08], [-8.59, 7.47, 14.43], [-8.59, 3.88, 15.45], [-6.14, 5.52, 16.14], [-8.59, 0.97, 16.41], [-6.14, 8.43, 17.1], [-6.14, 2.92, 18.11], [-8.59, 6.19, 18.46], [-8.59, 0.67, 19.48], [-6.14, 8.14, 20.17], [-8.59, 3.59, 20.44], [-6.14, 5.23, 21.13], [-6.14, 1.63, 22.15], [-8.59, 7.47, 22.49], [-8.59, 3.88, 23.51], [-6.14, 5.52, 24.2], [-8.59, 0.97, 24.47], [-6.17, 8.43, 25.13], [-6.18, 2.98, 26.26], [-8.6, 6.16, 26.79], [-8.6, 0.52, 27.62], [-6.13, 8.09, 28.06], [-8.59, 3.49, 28.53], [-5.86, 5.57, 29.68], [-5.99, 1.75, 29.86], [-2.07, 2.6, 43.53], [-3.71, 1.08, 43.74], [-3.71, 1.08, 41.4], [-2.07, 2.6, 41.46], [-2.08, 2.6, 39.2], [-3.71, 1.08, 39.2], [-3.71, 1.09, 36.92], [-2.08, 2.6, 36.97], [-2.09, 2.63, 34.73], [-3.71, 1.08, 34.71], [-3.71, 1.07, 32.66], [-2.05, 2.58, 32.39], [-2.07, 5.63, 43.53], [-3.71, 4.12, 43.74], [-3.71, 4.12, 41.4], [-2.07, 5.63, 41.46], [-2.08, 5.63, 39.2], [-3.71, 4.12, 39.2], [-3.71, 4.12, 36.89], [-2.08, 5.63, 36.94], [-2.09, 5.62, 34.69], [-3.71, 4.12, 34.61], [-3.71, 4.1, 32.48], [-2.05, 5.64, 32.27], [-2.07, 8.67, 43.53], [-3.71, 7.15, 43.74], [-3.71, 7.15, 41.4], [-2.07, 8.67, 41.46], [-2.08, 8.67, 39.2], [-3.71, 7.15, 39.2], [-3.71, 7.14, 36.9], [-2.08, 8.66, 36.98], [-2.08, 8.65, 34.77], [-3.71, 7.14, 34.66], [-3.71, 7.17, 32.58], [-2.07, 8.68, 32.4], [-8.62, 2.6, 43.53], [-0.44, 1.08, 43.74], [-0.44, 1.08, 41.4], [-8.62, 2.6, 41.46], [-8.62, 2.6, 39.2], [-0.44, 1.08, 39.2], [-0.45, 1.08, 36.94], [-8.62, 2.6, 36.99], [-8.62, 2.62, 34.81], [-0.44, 1.08, 34.76], [-0.4, 1.07, 32.73], [-8.62, 2.58, 32.43], [-8.62, 5.63, 43.53], [-0.44, 4.12, 43.74], [-0.44, 4.12, 41.4], [-8.62, 5.63, 41.46], [-8.62, 5.63, 39.2], [-0.44, 4.12, 39.2], [-0.45, 4.12, 36.92], [-8.62, 5.63, 36.97], [-8.62, 5.64, 34.76], [-0.44, 4.12, 34.69], [-0.39, 4.11, 32.61], [-8.62, 5.64, 32.38], [-8.62, 8.67, 43.53], [-0.44, 7.15, 43.74], [-0.44, 7.15, 41.4], [-8.62, 8.67, 41.46], [-8.62, 8.67, 39.2], [-0.44, 7.15, 39.2], [-0.44, 7.15, 36.92], [-8.63, 8.66, 36.99], [-8.62, 8.64, 34.81], [-0.45, 7.14, 34.69], [-0.43, 7.17, 32.61], [-8.62, 8.67, 32.45], [-5.35, 2.6, 43.53], [-6.98, 1.08, 43.74], [-6.99, 1.08, 41.4], [-5.35, 2.6, 41.46], [-5.35, 2.6, 39.2], [-6.99, 1.08, 39.2], [-6.98, 1.08, 36.94], [-5.35, 2.6, 36.97], [-5.34, 2.63, 34.73], [-6.99, 1.08, 34.76], [-7.03, 1.07, 32.73], [-5.37, 2.58, 32.39], [-5.35, 5.63, 43.53], [-6.98, 4.12, 43.74], [-6.99, 4.12, 41.4], [-5.35, 5.63, 41.46], [-5.35, 5.63, 39.2], [-6.99, 4.12, 39.2], [-6.97, 4.12, 36.92], [-5.35, 5.63, 36.94], [-5.34, 5.62, 34.69], [-6.99, 4.12, 34.69], [-7.04, 4.11, 32.61], [-5.37, 5.63, 32.27], [-5.35, 8.67, 43.53], [-6.98, 7.15, 43.74], [-6.99, 7.15, 41.4], [-5.35, 8.67, 41.46], [-5.35, 8.67, 39.2], [-6.99, 7.15, 39.2], [-6.98, 7.14, 36.92], [-5.35, 8.66, 36.98], [-5.35, 8.65, 34.77], [-6.98, 7.14, 34.69], [-7.0, 7.17, 32.61], [-5.35, 8.68, 32.4]], "relaxed_positions_A": [[-3.68, 7.4, 6.66], [-3.69, 3.65, 7.29], [-1.23, 5.57, 7.9], [-3.69, 0.95, 8.48], [-1.23, 8.55, 9.06], [-1.23, 2.92, 10.01], [-3.68, 6.2, 10.39], [-3.68, 0.66, 11.47], [-1.23, 8.14, 12.1], [-3.68, 3.59, 12.37], [-1.23, 5.23, 13.06], [-1.23, 1.63, 14.08], [-3.68, 7.47, 14.43], [-3.68, 3.88, 15.45], [-1.23, 5.52, 16.14], [-3.68, 0.97, 16.41], [-1.23, 8.43, 17.1], [-1.23, 2.92, 18.11], [-3.68, 6.19, 18.46], [-3.68, 0.67, 19.48], [-1.23, 8.14, 20.17], [-3.68, 3.59, 20.44], [-1.23, 5.23, 21.13], [-1.23, 1.63, 22.15], [-3.68, 7.47, 22.49], [-3.68, 3.88, 23.51], [-1.23, 5.52, 24.2], [-3.68, 0.97, 24.47], [-1.19, 8.39, 25.14], [-1.2, 2.93, 26.2], [-3.69, 6.13, 26.58], [-3.69, 0.48, 27.44], [-1.25, 8.04, 28.06], [-3.69, 3.51, 28.54], [-1.51, 5.49, 29.62], [-1.45, 1.7, 29.82], [-8.59, 7.4, 6.66], [-8.6, 3.65, 7.29], [-6.14, 5.57, 7.9], [-8.6, 0.95, 8.48], [-6.14, 8.55, 9.06], [-6.14, 2.92, 10.01], [-8.59, 6.2, 10.39], [-8.59, 0.66, 11.47], [-6.14, 8.14, 12.1], [-8.59, 3.59, 12.37], [-6.14, 5.23, 13.06], [-6.14, 1.63, 14.08], [-8.59, 7.47, 14.43], [-8.59, 3.88, 15.45], [-6.14, 5.52, 16.14], [-8.59, 0.97, 16.41], [-6.14, 8.43, 17.1], [-6.14, 2.92, 18.11], [-8.59, 6.19, 18.46], [-8.59, 0.67, 19.48], [-6.14, 8.14, 20.17], [-8.59, 3.59, 20.44], [-6.14, 5.23, 21.13], [-6.14, 1.63, 22.15], [-8.59, 7.47, 22.49], [-8.59, 3.88, 23.51], [-6.14, 5.52, 24.2], [-8.59, 0.97, 24.47], [-6.18, 8.39, 25.14], [-6.17, 2.93, 26.2], [-8.6, 6.11, 26.83], [-8.6, 0.49, 27.69], [-6.12, 8.04, 28.06], [-8.6, 3.49, 28.87], [-5.88, 5.48, 29.62], [-5.93, 1.7, 29.82], [-2.07, 2.58, 43.46], [-3.71, 1.06, 43.68], [-3.71, 1.06, 41.34], [-2.07, 2.57, 41.39], [-2.07, 2.57, 39.14], [-3.71, 1.06, 39.14], [-3.71, 1.06, 36.88], [-2.07, 2.57, 36.93], [-2.11, 2.6, 34.7], [-3.71, 1.04, 34.66], [-3.71, 1.04, 32.61], [-2.05, 2.55, 32.37], [-2.07, 5.61, 43.46], [-3.71, 4.09, 43.68], [-3.71, 4.09, 41.34], [-2.07, 5.61, 41.39], [-2.07, 5.61, 39.14], [-3.71, 4.09, 39.14], [-3.71, 4.09, 36.85], [-2.08, 5.61, 36.91], [-2.06, 5.58, 34.66], [-3.71, 4.11, 34.58], [-3.71, 4.06, 32.45], [-2.06, 5.62, 32.27], [-2.07, 8.65, 43.46], [-3.71, 7.13, 43.68], [-3.71, 7.13, 41.34], [-2.07, 8.64, 41.39], [-2.07, 8.64, 39.14], [-3.71, 7.13, 39.14], [-3.71, 7.14, 36.85], [-2.07, 8.64, 36.93], [-2.08, 8.62, 34.73], [-3.71, 7.11, 34.59], [-3.71, 7.14, 32.52], [-2.07, 8.66, 32.37], [-8.62, 2.58, 43.46], [-0.43, 1.06, 43.68], [-0.43, 1.06, 41.34], [-8.62, 2.57, 41.39], [-8.62, 2.57, 39.14], [-0.43, 1.06, 39.14], [-0.44, 1.05, 36.89], [-8.62, 2.56, 36.95], [-8.62, 2.64, 34.76], [-0.42, 1.06, 34.7], [-0.39, 1.04, 32.69], [-8.62, 2.54, 32.45], [-8.62, 5.61, 43.46], [-0.43, 4.09, 43.68], [-0.43, 4.09, 41.34], [-8.62, 5.61, 41.39], [-8.62, 5.61, 39.14], [-0.43, 4.09, 39.14], [-0.44, 4.09, 36.87], [-8.62, 5.6, 36.93], [-8.62, 5.63, 34.71], [-0.44, 4.09, 34.63], [-0.38, 4.07, 32.55], [-8.62, 5.61, 32.37], [-8.62, 8.65, 43.46], [-0.43, 7.13, 43.68], [-0.43, 7.13, 41.34], [-8.62, 8.64, 41.39], [-8.62, 8.64, 39.14], [-0.43, 7.13, 39.14], [-0.44, 7.13, 36.87], [-8.62, 8.65, 36.95], [-8.62, 8.57, 34.77], [-0.46, 7.12, 34.63], [-0.42, 7.15, 32.56], [-8.62, 8.65, 32.44], [-5.34, 2.58, 43.46], [-6.98, 1.06, 43.68], [-6.98, 1.06, 41.34], [-5.34, 2.57, 41.39], [-5.35, 2.57, 39.14], [-6.98, 1.06, 39.14], [-6.98, 1.05, 36.89], [-5.35, 2.57, 36.93], [-5.31, 2.6, 34.7], [-6.99, 1.06, 34.7], [-7.03, 1.04, 32.68], [-5.36, 2.55, 32.37], [-5.34, 5.61, 43.46], [-6.98, 4.09, 43.68], [-6.98, 4.09, 41.34], [-5.34, 5.61, 41.39], [-5.35, 5.61, 39.14], [-6.98, 4.09, 39.14], [-6.98, 4.09, 36.87], [-5.34, 5.61, 36.91], [-5.35, 5.58, 34.65], [-6.98, 4.09, 34.63], [-7.04, 4.07, 32.54], [-5.36, 5.62, 32.27], [-5.34, 8.65, 43.46], [-6.98, 7.13, 43.68], [-6.98, 7.13, 41.34], [-5.34, 8.64, 41.39], [-5.35, 8.64, 39.14], [-6.98, 7.13, 39.14], [-6.98, 7.13, 36.87], [-5.34, 8.64, 36.93], [-5.34, 8.63, 34.73], [-6.96, 7.12, 34.63], [-7.0, 7.15, 32.56], [-5.34, 8.66, 32.37]], "largest_force_eV_per_A": 0.079}, "notes_on_the_results": {"known_limit": "Against measurements of liquid metals on crystals with a gap, this method's works of separation did worse than predicting no change. They are those of ideal, clean faces, and can be many times the measured ones, above all on diamond, SiC and nitrides. ", "warnings": ["The Fermi level has reached r²SCAN's own valence band, whose carriers hold it back, so the barriers are less sure. The edges are read just behind the relaxed atoms."]}, "run_times": ["structure search with the learned potential PET-MAD and D3 (180 atoms): 120 s on 16 vCPUs (Intel Xeon).", "r²SCAN+rVV10 potentials and edges of a bulk crystal in our DFT code (12 atoms): 6 s on 16 vCPUs (AMD EPYC).", "HSE06 band edges of a bulk crystal in our DFT code (12 atoms): 9 s on 16 vCPUs (AMD EPYC).", "r²SCAN+rVV10 relaxation of a slab in our DFT code, 3 runs (72 to 180 atoms): 72 to 704 s each on 16 vCPUs (AMD EPYC, Intel Xeon).", "r²SCAN+rVV10 single point of a slab in our DFT code (180 atoms): 312 s on 60 vCPUs (Intel Xeon).", "r²SCAN+rVV10 single point of a slab in our DFT code, 2 runs (72 to 108 atoms): 90 to 209 s each on 16 vCPUs (AMD EPYC, Intel Xeon)."]}